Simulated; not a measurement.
{"series": "Adsorption of EtSH on layered materials", "what_changes": "the material", "about": "These values are gathered from the members' own records, and the series may have further members that aren't given here. A pair of members is compared in the methods that have both. The methods disagree on it if two put it in opposite orders, each by more than any stated margin, and it's otherwise too close to tell if one is within that margin. Signs are counted likewise. A percentage is null where the mean size is within the margin. Agreement between methods doesn't show that they're right.", "quantities": [{"quantity": "adsorption energy, in eV", "methods_and_checks": ["Plane-wave PAW DFT, with one adsorbate in a periodic slab's cell. A learned potential proposed the poses, r²SCAN+rVV10 relaxed the best, and the other functionals took its lowest structure, which they relaxed again on metals and left as it was elsewhere, so another form may be lower in them. Each value is for the lowest structure found in which the adsorbate stays whole, counted from the clean slab and the free adsorbate, and is negative for binding. A member that reacted in every start, or in effect in its lowest structure, is missing. Reactions weren't searched for and no barrier was calculated, so a member with no remark on a lower product may be only metastable too. Members can also differ in their cell, as each one's coverage shows, and unlike surfaces in their slab's thickness and in how fully they're ended."], "members": [{"member": "a free sheet of graphene", "note": "0.8 per nm²; no bond to the surface; its class is unchecked against measurements", "r²SCAN+rVV10": -0.32, "rev-vdW-DF2": -0.31, "RPBE-D3": -0.34}, {"member": "graphite(0001)", "note": "0.8 per nm²; no bond to the surface; its class is unchecked against measurements", "r²SCAN+rVV10": -0.36, "rev-vdW-DF2": -0.34, "RPBE-D3": -0.37}, {"member": "a free monolayer of h-BN", "note": "0.7 per nm²; no bond to the surface; its class is unchecked against measurements", "r²SCAN+rVV10": -0.31, "rev-vdW-DF2": -0.3, "RPBE-D3": -0.32, "HSE06-D3": -0.34, "ωB97M-V": -0.36}, {"member": "a free monolayer of MoS₂", "note": "0.7 per nm²; no bond to the surface; its class is unchecked against measurements", "r²SCAN+rVV10": -0.33, "rev-vdW-DF2": -0.33, "RPBE-D3": -0.38, "HSE06-D3": -0.48, "ωB97M-V": -0.39}, {"member": "a free monolayer of MoSe₂", "note": "0.7 per nm²; no bond to the surface; its class is unchecked against measurements", "r²SCAN+rVV10": -0.34, "rev-vdW-DF2": -0.32, "RPBE-D3": -0.39, "HSE06-D3": -0.5, "ωB97M-V": -0.39}, {"member": "a free monolayer of WS₂", "note": "0.7 per nm²; no bond to the surface; its class is unchecked against measurements", "r²SCAN+rVV10": -0.33, "rev-vdW-DF2": -0.33, "RPBE-D3": -0.39, "HSE06-D3": -0.5, "ωB97M-V": -0.39}, {"member": "a free monolayer of WSe₂", "note": "0.7 per nm²; no bond to the surface; its class is unchecked against measurements", "r²SCAN+rVV10": -0.33, "rev-vdW-DF2": -0.31, "RPBE-D3": -0.4, "HSE06-D3": -0.51, "ωB97M-V": -0.39}], "agreement": {"margin": 0.05, "all methods": {"on_each_member's_sign": {"agree": 7, "disagree": 0}, "on_each_pair's_order": {"agree": 0, "disagree": 0, "too_close_to_tell": 21}}, "rev-vdW-DF2 against r²SCAN+rVV10": {"on_each_member's_sign": {"agree": 7, "disagree": 0}, "on_each_pair's_order": {"agree": 0, "disagree": 0, "too_close_to_tell": 21}, "mean_difference": 0.0114, "mean_absolute_difference_as_percent_of_the_mean_size": 3.4, "mean_absolute_difference_in_changes_between_members_as_percent_of_their_mean_size": null}, "RPBE-D3 against r²SCAN+rVV10": {"on_each_member's_sign": {"agree": 7, "disagree": 0}, "on_each_pair's_order": {"agree": 0, "disagree": 0, "too_close_to_tell": 21}, "mean_difference": -0.0386, "mean_absolute_difference_as_percent_of_the_mean_size": 11.6, "mean_absolute_difference_in_changes_between_members_as_percent_of_their_mean_size": null}, "HSE06-D3 against r²SCAN+rVV10": {"on_each_member's_sign": {"agree": 5, "disagree": 0}, "on_each_pair's_order": {"agree": 0, "disagree": 0, "too_close_to_tell": 10}, "mean_difference": -0.138, "mean_absolute_difference_as_percent_of_the_mean_size": 42.1, "mean_absolute_difference_in_changes_between_members_as_percent_of_their_mean_size": null}, "ωB97M-V against r²SCAN+rVV10": {"on_each_member's_sign": {"agree": 5, "disagree": 0}, "on_each_pair's_order": {"agree": 0, "disagree": 0, "too_close_to_tell": 10}, "mean_difference": -0.056, "mean_absolute_difference_as_percent_of_the_mean_size": 17.1, "mean_absolute_difference_in_changes_between_members_as_percent_of_their_mean_size": null}}}]}